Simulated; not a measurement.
{"film": "amorphous In–Ga–Zn oxide (In:Ga:Zn = 1:4:1)", "defect": "one added O", "series": "Added O atoms in amorphous In–Ga–Zn oxide (In:Ga:Zn = 1:4:1), from site to site", "method": "Plane-wave PAW DFT in our DFT code, at the one k-point (¼, ¼, ¼) and at the film's own fixed lattice. r²SCAN found the structures, with the middle of a smooth cutoff at 330 eV in the searches and then at 540 eV. HSE06, DD-PBE0 and HISS are single points at those structures, at 510 eV. DD-PBE0 has 1/ε∞ = 0.294 of exact exchange, by the film's calculated ε∞, and HISS is a double range-separated hybrid. An even number of electrons was relaxed without spin, and then tested for a lower magnetic state in r²SCAN, but in the hybrids only at a peroxide's saddles with a narrow gap. \"HSE06, relaxed\" is no single point, but has each structure converged again in HSE06. At each charge DFT relaxed starting structures about the site. Where a first round of those gave a form of the wanted sort, with an even number of electrons, a learned potential proposed more. The lowest form of that sort was taken, which needn't be the lowest in the cell. Where hops were searched, it then settled, step by step, into any lower minimum that it reaches with its charge kept, either over less than 0.2 eV or, if that minimum is no hop away, by a way no higher than its lowest hop. The film wasn't annealed about it. At −2 the added O is an oxide ion like the rest, and is taken to be the one that is left over when all O are matched to the perfect film's sites by the least movement. At 0 two O are bonded, as a peroxide. The first starts lay within about 3.5 Å of the chosen O, and were followed wherever they relaxed to. The charge −1, which has one hole within 4.2 Å of the added O, was searched from their forms. A single hole counts as trapped if two atoms have at least 0.45 of its spin in r²SCAN, by Hirshfeld's moments. r²SCAN tends to spread a hole, and to distort the film too little about it. It may find none where a hybrid would, and the hybrids' single points may bind one too weakly. That, or a missed form, would make the correlation energy U too low. So a hole was also relaxed in HSE06 directly, with the metals pushed back from one O near the defect, and the spin set there. It began from r²SCAN's lowest minimum, or from the form with no hole, and r²SCAN's starts may include its result. In \"HSE06, relaxed\", levels and comparisons between sites take the lower of the two forms, unless that hole went over 4.2 Å away. Where it's over 0.1 eV the lower, those comparisons leave out the other methods' values that involve this charge, as a film's means always do. They leave out those values in every method where HSE06's hole didn't stay at the defect, and r²SCAN's lies over 0.2 eV above one that spread or went elsewhere. A hop moves the defect by over 1.5 Å, or changes which anions are bonded to each other. It keeps its charge all the way, and in r²SCAN has a barrier back of at least 0.15 eV. Ways on which the charge leaves for a band weren't aimed at, and don't count. An oxide ion often moves by pushing on the next, so any O within 3 Å of it may make that move. But where the spare's own place moves no more than 1.5 Å, it's called a rearrangement, and isn't ranked among the ion's hops. A peroxide's paths were searched without spin, so a lower one on which its two holes part would be missed. A hop's barrier is r²SCAN's highest saddle over the start, with no zero-point energy or correction for images. Where it has several, those within 0.1 eV of that one were tested too, and some lower ones, as where its prefactor is large. So was every saddle at which a peroxide's bond is over 1.6 Å long, or shared with a third O, as the hybrids raise those. Its rate adds the waiting time over any of them that lengthens the wait by a quarter or more in some method. An untested one may still be the slowest. A rate is along that one way, and counts no time in any minimum but the start. A hop's end may fall further. A single hop may be undone, so these aren't the activation energies of diffusion. Climbing-image nudged elastic bands (NEBs) ran towards the likeliest neighbouring minima. A saddle was sought at each hump, and any that converged was relaxed down both sides, until saddles, or NEBs with no hump, joined the two ends, or a few rounds had run. The lowest hops found are given, with each sort of end in turn. Rates are from harmonic transition-state theory with quantum modes and no thermal expansion, times Skodje and Truhlar's tunnelling factor for a parabolic barrier. A prefactor is one saddle's rate divided by exp(−barrier/kT), so it includes the zero-point energy, which the barrier leaves out. Every method's rate has r²SCAN's prefactor, in which any other mode within 15 cm⁻¹ of zero counts as 15. The modes are the whole cell's, at the lower cutoff. Structures and charges are r²SCAN's. A way that was still unjoined after a few rounds of NEBs was dropped, unless those put it under every joined hop, in which case more were run. In, Ga and Zn count as bonded to O, F or N within 2.65, 2.35 and 2.5 Å, and to Cl within 0.35 more. Two anions are bonded within 2.1 Å, or 2.3 with Cl. A metal's count of O leaves out an added O₂. Its bond to O is broken or made if it passes that length by 0.15 Å on both sides.", "film's_making": "The film is modelled by 8 cubic, periodic and stoichiometric cells of 174 atoms, with no surface and no hydrogen of their own. A learned potential cooled each from a melt, at 10 K/ps from 1,900 to 700 K, at no pressure. r²SCAN relaxed the cells to zero pressure, though a cube keeps a shear stress of about 1 GPa, and aged them: it put a vacancy (neutral, and +2) or a proton at each O, or a hydride beside each metal atom, relaxed, undid that and relaxed again, and kept any form that was over 0.04 eV lower with no O–O or metal–metal bond. A wider search can still find lower ones. A sputtered or ALD film isn't made so, and its structure may differ.", "known_errors": "At 14 sites of seven such defects in two compositions, r²SCAN's search was repeated with about twice the starts and paths. Two, of F and Cl in an O's place, found lower starts and hadn't ended. Of the others' 14 lowest barriers, eight stayed within 0.05 eV, and six fell, by 3 to 23%, so a lower hop is often missed. Converged again in cells four times as large, in r²SCAN at the lower cutoff, 13 barriers moved by 0.06 eV (root mean square; 4% of their mean), and one of them by about 20%. Another, which moves 26 atoms, didn't converge there. At the same structures, 94 r²SCAN barriers, none of them O₂'s, differed in VASP by 0.05 eV (root mean square; 4% of their mean), and the oxide ion's by 9%. Against the RPA at the same structures, 131 barriers of F, Cl, N₂ and the oxide ion differed by 8% in r²SCAN, 4% in HSE06, 5% in DD-PBE0 and 14% in HISS (root mean squares, over their mean of 1.3 eV). But 31 of a peroxide were on average 5% under the RPA's in r²SCAN, and 28% over it in HSE06, 33% in DD-PBE0 and 55% in HISS. These defects' prefactors weren't tested, and nor was the harmonic approximation.", "lab_check": "We know of no measured barrier or rate that is surely this defect's, so these values are unchecked.", "cell": {"atoms": "In12 Ga48 Zn12 O102", "side_Å": 12.86, "film's_density_g/cm³": 5.53}, "site": "cell 5, site 133, an O that was chosen at random, apart from its cell's others", "charges": [{"charge": "−2", "start": {"it_is": "an oxide ion", "its_anions": [{"atom": "O", "its_metals_(and_how_many_O_each_has)": "Ga at 1.84 Å (5 O), Ga at 1.96 Å (5 O), In at 2.06 Å (6 O)", "Bader_charge_e": -1.3}]}, "other_charges'_lowest_forms,_with_electrons_at_the_conduction_edge": {"0": {"away_Å": 5.8, "over_this_start,_with_that_move_but_no_barrier_eV": {"r²SCAN": 1.81, "HSE06": 2.23, "DD-PBE0": 3.21, "HISS": 3.09, "HSE06, relaxed": 2.28}}, "−1": {"away_Å": 6.8, "over_this_start,_with_that_move_but_no_barrier_eV": {"r²SCAN": 1.05, "HSE06": 1.44, "DD-PBE0": 1.93, "HISS": 1.86, "HSE06, relaxed": 1.46}}}, "search": "22 relaxations at neighbouring places, 13 NEBs and 17 saddles, some of which may be the same", "hops": [{"hop": "the spare oxide ion moves on", "the_spare's_place_moves,_whichever_O_takes_it,_by_Å": 2.65, "saddles_on_the_way": 1, "film's_change": {"furthest_move": "O by 1.89 Å", "move_over_0.5_Å": "3 O, 2 Zn and 1 Ga", "bonds_broken": "1 Ga–O and 4 Zn–O", "bonds_made": "1 In–O, 3 Ga–O and 2 Zn–O"}, "saddle": {"its_unstable_mode_moves_most": "O", "moving_O's_metals": "Ga at 1.76 Å (4 O), In at 2.06 Å (5 O)", "atoms_within_3.5_Å_of_the_moving_O_xyz": "O 0.00 0.00 0.00; Ga 1.50 0.26 0.87; In -1.95 0.42 0.51; O 1.59 -1.57 1.43; O -1.10 2.32 0.68; Ga -0.17 -1.83 2.05; O -2.39 0.25 -1.55; O -1.76 -0.85 2.20; O 2.92 0.39 -0.32; O -0.88 -2.45 -1.81; O 2.03 -1.90 -1.65; O 1.67 0.97 2.66; Ga -0.20 3.26 -0.71; Ga 2.43 -2.45 0.05", "imaginary_wavenumber_cm⁻¹": 126}, "end": {"it_is": "an oxide ion", "its_anions": [{"atom": "O", "its_metals_(and_how_many_O_each_has)": "Ga at 1.83 Å (4 O), Ga at 1.88 Å (5 O), In at 2.17 Å (5 O)", "Bader_charge_e": -1.29}]}, "end_over_the_start_eV": {"r²SCAN": -0.12, "HSE06": -0.12, "DD-PBE0": -0.11, "HISS": 0.0, "HSE06, relaxed": -0.11}, "barrier_eV": {"r²SCAN": 0.72, "HSE06": 0.73, "DD-PBE0": 0.74, "HISS": 0.81, "HSE06, relaxed": 0.73}, "barrier's_range_across_methods": {"eV": 0.09, "percent_of_their_mean": 12}, "zero-point_change_eV": 0.0, "rates": {"100 °C": {"prefactor_THz": 0.16, "log10_of_the_rate_per_second": {"r²SCAN": 1.4, "HSE06": 1.4, "DD-PBE0": 1.2, "HISS": 0.2, "HSE06, relaxed": 1.3}, "range_in_decades": 1.2}, "250 °C": {"prefactor_THz": 0.15, "log10_of_the_rate_per_second": {"r²SCAN": 4.2, "HSE06": 4.2, "DD-PBE0": 4.1, "HISS": 3.4, "HSE06, relaxed": 4.1}, "range_in_decades": 0.8}, "400 °C": {"prefactor_THz": 0.15, "log10_of_the_rate_per_second": {"r²SCAN": 5.8, "HSE06": 5.7, "DD-PBE0": 5.6, "HISS": 5.1, "HSE06, relaxed": 5.7}, "range_in_decades": 0.7}}}, {"hop": "the spare oxide ion moves on", "the_spare's_place_moves,_whichever_O_takes_it,_by_Å": 7.24, "saddles_on_the_way": 1, "film's_change": {"furthest_move": "O by 2.06 Å", "move_over_0.5_Å": "6 O and 1 Zn", "bonds_broken": "1 In–O, 3 Ga–O and 3 Zn–O", "bonds_made": "1 In–O, 6 Ga–O and 3 Zn–O"}, "saddle": {"its_unstable_mode_moves_most": "O", "moving_O's_metals": "Ga at 1.74 Å (4 O), Ga at 1.87 Å (6 O)", "atoms_within_3.5_Å_of_the_moving_O_xyz": "O 0.00 0.00 0.00; Ga -1.50 0.42 0.77; Ga 0.65 -0.02 -1.76; Ga 1.66 1.84 0.06; O 0.65 -2.03 -1.38; O 2.40 0.31 -0.85; O 0.55 2.13 -1.44; O -2.15 -1.28 1.11; O 1.71 1.09 1.85; In -1.33 -2.42 -0.50; O -1.17 1.07 2.49; O -2.59 1.51 -0.24; O -0.88 0.04 -2.90; Ga 2.05 -2.56 -0.37; Ga 2.80 -0.37 1.85; Zn -1.19 2.97 -1.13; O 2.27 -2.08 1.50", "imaginary_wavenumber_cm⁻¹": 154}, "end": {"it_is": "an oxide ion", "its_anions": [{"atom": "O", "its_metals_(and_how_many_O_each_has)": "Ga at 1.90 Å (5 O), Zn at 1.94 Å (4 O), Ga at 1.95 Å (5 O)", "Bader_charge_e": -1.34}]}, "end_over_the_start_eV": {"r²SCAN": 0.32, "HSE06": 0.36, "DD-PBE0": 0.4, "HISS": 0.51}, "barrier_eV": {"r²SCAN": 1.2, "HSE06": 1.27, "DD-PBE0": 1.3, "HISS": 1.38, "HSE06, relaxed": 1.27}, "barrier's_range_across_methods": {"eV": 0.18, "percent_of_their_mean": 14}, "zero-point_change_eV": -0.01, "rates": {"100 °C": {"prefactor_THz": 0.82, "log10_of_the_rate_per_second": {"r²SCAN": -4.3, "HSE06": -5.2, "DD-PBE0": -5.6, "HISS": -6.7, "HSE06, relaxed": -5.3}, "range_in_decades": 2.4}, "250 °C": {"prefactor_THz": 0.76, "log10_of_the_rate_per_second": {"r²SCAN": 0.3, "HSE06": -0.3, "DD-PBE0": -0.6, "HISS": -1.4, "HSE06, relaxed": -0.4}, "range_in_decades": 1.7}, "400 °C": {"prefactor_THz": 0.74, "log10_of_the_rate_per_second": {"r²SCAN": 2.9, "HSE06": 2.4, "DD-PBE0": 2.2, "HISS": 1.5, "HSE06, relaxed": 2.3}, "range_in_decades": 1.3}}, "notes": ["At the end, relaxing in HSE06 led to another structure, with a move of 0.8 Å, so that has no value."]}], "barriers_of_the_other_hops_that_were_found,_in_r²SCAN_at_the_lower_cutoff_eV": [1.26, 1.36, 1.51], "notes": ["r²SCAN's search also met a minimum 0.12 eV under the start, with the defect 2.6 Å away and 6 of the atoms moved by over 0.5 Å."]}, {"charge": "0", "start": {"it_is": "a peroxide ion", "bonds": ["O–O at 1.470 Å"], "its_anions": [{"atom": "O", "its_metals_(and_how_many_O_each_has)": "In at 2.17 Å (7 O), In at 2.23 Å (6 O)", "Bader_charge_e": -0.69}, {"atom": "O", "its_metals_(and_how_many_O_each_has)": "Ga at 1.93 Å (5 O), Ga at 2.02 Å (5 O)", "Bader_charge_e": -0.74}]}, "other_charges'_lowest_forms,_with_electrons_at_the_conduction_edge": {"−1": {"away_Å": 1.3, "over_this_start,_with_that_move_but_no_barrier_eV": {"r²SCAN": -0.76, "HSE06": -0.79, "DD-PBE0": -1.28, "HISS": -1.23, "HSE06, relaxed": -0.82}}, "−2": {"away_Å": 5.8, "over_this_start,_with_that_move_but_no_barrier_eV": {"r²SCAN": -1.81, "HSE06": -2.23, "DD-PBE0": -3.21, "HISS": -3.09, "HSE06, relaxed": -2.28}}}, "search": "36 relaxations at neighbouring places, 22 NEBs and 26 saddles, some of which may be the same", "hops": [{"hop": "the O–O bond passes to another pair of O", "saddles_on_the_way": 3, "film's_change": {"furthest_move": "O by 3.10 Å", "move_over_0.5_Å": "1 O", "bonds_broken": "2 In–O", "bonds_made": "1 Ga–O and 1 Zn–O"}, "saddle": {"its_unstable_mode_moves_most": "O", "bonds": ["O–O at 1.750 Å", "O–O at 2.034 Å"], "its_anions": [{"atom": "O", "its_metals_(and_how_many_O_each_has)": "Ga at 1.88 Å (5 O), Zn at 1.98 Å (4 O), In at 2.24 Å (6 O)", "Bader_charge_e": -0.94}, {"atom": "O", "its_metals_(and_how_many_O_each_has)": "Ga at 1.86 Å (4 O), Ga at 1.89 Å (6 O), In at 2.11 Å (7 O)", "Bader_charge_e": -1.17}, {"atom": "O", "its_metals_(and_how_many_O_each_has)": "In at 2.22 Å (6 O), Ga at 2.23 Å (5 O), Ga at 2.23 Å (6 O)", "Bader_charge_e": -0.66}], "moving_O's_metals": "In at 2.22 Å (6 O), Ga at 2.23 Å (5 O), Ga at 2.23 Å (6 O)", "atoms_within_3.5_Å_of_the_moving_O_xyz": "O 0.00 0.00 0.00; O 1.64 -0.17 -0.59; O -1.89 -0.15 0.73; In 0.42 1.31 -1.74; Ga 1.02 -1.93 -0.42; Ga -0.74 0.65 2.00; O -0.44 -2.67 0.42; O 1.03 2.64 -0.23; O -0.17 -0.98 2.82; O -0.43 -0.27 -2.95; Zn 2.97 0.54 0.70; O -1.62 2.40 1.28; Ga -2.67 -1.81 0.37; O 0.50 2.02 2.54; O -2.36 -2.10 -1.45", "imaginary_wavenumber_cm⁻¹": 204}, "end": {"it_is": "a peroxide ion", "bonds": ["O–O at 1.494 Å"], "its_anions": [{"atom": "O", "its_metals_(and_how_many_O_each_has)": "Zn at 1.97 Å (5 O), Ga at 2.15 Å (6 O)", "Bader_charge_e": -0.66}, {"atom": "O", "its_metals_(and_how_many_O_each_has)": "Ga at 1.85 Å (4 O), In at 2.14 Å (5 O), Zn at 2.46 Å (5 O)", "Bader_charge_e": -0.76}]}, "end_over_the_start_eV": {"r²SCAN": 0.64, "HSE06": 0.68, "DD-PBE0": 0.7, "HISS": 0.75, "HSE06, relaxed": 0.67}, "barrier_eV": {"r²SCAN": 1.12, "HSE06": 1.44, "DD-PBE0": 1.52, "HISS": 1.73, "HSE06, relaxed": 1.47}, "barrier's_range_across_methods": {"eV": 0.6, "percent_of_their_mean": 41}, "zero-point_change_eV": -0.05, "other_saddles_that_slow_it": [{"over_r²SCAN's_highest_eV": {"r²SCAN": -0.02, "HSE06": -0.19, "DD-PBE0": -0.23, "HISS": -0.33}, "imaginary_wavenumber_cm⁻¹": 53, "zero-point_change_eV": -0.03, "prefactor_THz": {"100 °C": 8.6, "250 °C": 7.7, "400 °C": 7.3}}], "rates": {"100 °C": {"prefactor_THz": 47.0, "log10_of_the_rate_per_second": {"r²SCAN": -2.1, "HSE06": -5.8, "DD-PBE0": -6.9, "HISS": -9.7, "HSE06, relaxed": -6.2}, "range_in_decades": 7.6}, "250 °C": {"prefactor_THz": 39.0, "log10_of_the_rate_per_second": {"r²SCAN": 2.1, "HSE06": -0.3, "DD-PBE0": -1.1, "HISS": -3.1, "HSE06, relaxed": -0.6}, "range_in_decades": 5.2}, "400 °C": {"prefactor_THz": 36.0, "log10_of_the_rate_per_second": {"r²SCAN": 4.5, "HSE06": 2.7, "DD-PBE0": 2.1, "HISS": 0.6, "HSE06, relaxed": 2.5}, "range_in_decades": 3.9}}, "notes": ["Its rates count the other saddle given too, while the barrier and the prefactor beside them are those of r²SCAN's highest alone. A height over it is from single points at both saddles, as the search left them, with spin tested only at a narrow gap. Relaxed HSE06 takes HSE06's."]}], "barriers_of_the_other_hops_that_were_found,_in_r²SCAN_at_the_lower_cutoff_eV": [1.32, 1.74, 1.79, 2.0], "notes": ["In r²SCAN, HSE06, DD-PBE0, HISS and relaxed HSE06, another charge's lowest form lies under the top of every hop that was found, so it may sooner change its charge in a film that has free electrons. Doing so in place may take more."]}], "note_on_the_runs": "A run of rough relaxations has up to four, with the time of all and the steps of the longest.", "run_times": ["rough r²SCAN relaxations of a search, in our DFT code, 15 runs (175 atoms): 390 to 2,161 s each on 4 vCPUs (AMD EPYC, Intel Xeon).", "rough r²SCAN bands, with their saddles and descents, in our DFT code, 35 runs (175 atoms): 392 to 6,512 s each on 4 vCPUs (AMD EPYC, Intel Xeon).", "r²SCAN saddle search and single point, in our DFT code, 3 runs (175 atoms): 178 to 372 s each on 8 vCPUs (AMD EPYC, Intel Xeon).", "single points in HSE06, DD-PBE0, HISS, with the search for lower states, in our DFT code, 6 runs (175 atoms): 41 to 52 s each on one H100.", "HSE06 saddle search and single point, in our DFT code, 3 runs (175 atoms): 29 to 32 s each on one H100.", "r²SCAN relaxation and single point, in our DFT code, 3 runs (175 atoms): 143 to 183 s each on 8 vCPUs (AMD EPYC, Intel Xeon).", "HSE06 relaxation and single point, in our DFT code, 3 runs (175 atoms): 24 to 30 s each on one H100.", "the whole cell's rough r²SCAN force constants, by finite differences, in our DFT code, 6 runs (175 atoms): 182 to 262 s each on one H100.", "single points in r²SCAN, HSE06, DD-PBE0, HISS, with the search for lower states, in our DFT code, 2 runs (175 atoms): 40 to 52 s each on one H100."]}